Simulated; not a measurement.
{"formula": "FrMnAs", "space_group": "P4/nmm", "property": "relaxed structure and formation energy", "method": {"name": "r²SCAN+rVV10", "program": "dft", "known_error": "On layered crystals in our tests, it missed measured formation enthalpies by 0.08 eV per atom and volumes by 1.9% on average."}, "notes": ["DFT took every step of the relaxation. No distortion of lower symmetry was looked for, except any that an order of spins or orbitals brings, so the crystal may be unstable against one.", "The values with spin–orbit coupling rest on a further run, with no atom moved and the spins started along c. All the others leave it out.", "The hull is built from a list of measured and predicted phases of these elements, in the same method. Most of those were relaxed by a learned potential and then loosely by DFT, which in a few left the potential's cell as it was.", "Nearly all the compounds of Fr from which the hull is built are copies of like elements' compounds, so a missing competing phase is likelier than usual.", "Francium has no stable isotope, so this crystal is radioactive.", "Its gap is called direct or indirect in the zone of the magnetic cell, which is twice as large as the crystal's primitive cell and folds its bands.", "Without a U, the gap in r²SCAN+rVV10 of a compound with moments on an open d shell can be several times too narrow.", "r²SCAN+rVV10 can choose the wrong magnetic order, or give one to a crystal that really has none."], "structure": {"origin_choice": 2, "cell": {"a": 4.384, "c": 9.297}, "sites": [["Fr", "2c", 0.25, 0.25, 0.3459], ["Mn", "2a", 0.75, 0.25, 0], ["As", "2c", 0.25, 0.25, 0.8506]], "relaxed_in": "r²SCAN+rVV10", "before_relaxation": {"source": "a guess, made by putting other elements into another crystal's structure, with its cell estimated from like compounds, by learned potentials and a fit to DFT's volumes", "space_group": "P4/nmm", "origin_choice": 2, "cell": {"a": 4.49, "c": 10.309}, "sites": [["Fr", "2c", 0.25, 0.25, 0.3168], ["Mn", "2a", 0.75, 0.25, 0], ["As", "2c", 0.25, 0.25, 0.8633]]}}, "values": {"formation_energy_eV_per_atom": -0.632, "energy_above_hull_meV_per_atom": 0, "band_gap_eV": 0.88, "gap_is_direct": true, "least_direct_gap_eV": 0.88, "density_g_per_cm3": 6.56, "volume_Å3_per_atom": 29.78, "magnetic_order": "antiferromagnetic", "kind_of_order_is_decided_in_this_method": true, "net_moment_μB_per_formula_unit": 0.0, "formation_energy_with_spin_orbit_eV_per_atom": -0.639, "band_gap_with_spin_orbit_eV": 0.84, "dimensions_of_bonding": 2, "is_polar": false, "nearest_neighbours_Å": {"Mn–As": 2.6, "Fr–As": 3.6}, "neighbours": {"Fr": "4 As at 3.60 Å [FrAs₄, all to one side, with angles of 75 and 119°; 2 more As at 4.61 to 4.69 Å]", "Mn": "4 As at 2.60 Å and 4 Mn at 3.10 Å [MnAs₄ tetrahedron, angles 107 to 115°]", "As": "4 Mn at 2.60 Å and 4 Fr at 3.60 Å [AsMn₄Fr₄ square antiprism]"}, "shortest_distances_of_other_pairs_Å": {"Fr–Mn": 3.89}, "lowest_mixture_of_other_formulas": [{"formula": "FrMn2As2", "space_group": "I4/mmm", "share_of_atoms": 0.667, "formation_energy_eV_per_atom": -0.59, "structure_is_by_analogy": true}, {"formula": "Fr3As", "space_group": "P6_3cm", "share_of_atoms": 0.267, "formation_energy_eV_per_atom": -0.389, "structure_is_by_analogy": true}, {"formula": "Mn", "share_of_atoms": 0.067}], "energy_above_that_mixture_meV_per_atom": -135}, "notes_on_the_results": {"notes": ["Through its 4 As, Mn shares edges with 4 Mn, and corners with 4 Mn (Mn–As–Mn 115°). That count leaves out Fr.", "The strongest bonds, judged by their lengths, form layers, and the shortest contact between those is Fr–Fr at 4.22 Å.", "The formation energy is relative to bcc Fr (a calculated form, as the solid has never been made), antiferromagnetic δ-Mn (lower in r²SCAN+rVV10 than its usual form) and grey As."]}, "run_times": {"relaxation_and_ground_state": ["r²SCAN+rVV10 single point, 10 runs (spin-polarised): from 18 s (6 atoms, 288 k-points, light settings) to 1.7 min (12 atoms, 100 k-points) on 4 vCPUs, summing to 7.5 min.", "r²SCAN+rVV10 single point, 9 runs (12 atoms, spin-polarised, light settings): from 11 s (144 k-points) to 39 s (128 k-points) on 16 vCPUs, summing to 3.6 min.", "r²SCAN+rVV10 relaxation, 3 runs (spin-polarised): from 31 s (6 atoms, 192 k-points, 3 steps) to 1.9 min (12 atoms, 50 k-points, 7 steps) on 16 vCPUs (Intel Xeon), summing to 4.2 min.", "r²SCAN+rVV10 single point with band energies, 4 runs (12 atoms, 100 k-points, spin-polarised): from 14 s (bands at 4 k-points) to 28 s (bands at 6 k-points) on 16 vCPUs, summing to 91 s.", "r²SCAN+rVV10 single point with band energies (12 atoms, 32 k-points, bands at 12 k-points, spin-polarised): 39 s on 4 vCPUs (Intel Xeon).", "r²SCAN+rVV10+SOC single point with band energies (12 atoms, 32 k-points, bands at 12 k-points): 2.9 min on 16 vCPUs (Intel Xeon).", "Together these used 3.8 vCPU-hours."]}}